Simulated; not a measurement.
{"material": "P-3m1 Ag₂F(10-10) on C2/c Ta₂O₅(100)", "family": "metals on semiconductors and insulators", "design": {"substrate": "Ta2O5", "film": "Ag2F", "fit": 1}, "method": "One abrupt interface between two stoichiometric slabs in vacuum, at 0 K, with the film strained to the substrate. Indices are on the axes of each space group's standard setting. Each crystal was relaxed beforehand in r²SCAN+rVV10 in VASP. The learned potential PET-MAD ranked its faces and endings, and with D3 chose the arrangement, and but for magnetic metals and some other magnets set the film's thinning and inner displacements and each slab's far face, which DFT holds as they are. r²SCAN+rVV10 in our DFT code (PAW, 480 eV, dipole correction) relaxed up to 6 Å on each side of the interface, and the same atoms of each slab alone, for up to three pairs of endings. The values are those of the pair with the highest work of separation less the cost of its two cuts, which is the potential's less what the bare slabs gain in DFT. Band edges are those of the unstrained bulk crystals in HSE06, plus any spin–orbit shift from r²SCAN in VASP, lined up by the atoms' potentials in each slab's middle, and followed to the interface along any field there.", "check_against_measurements": {"summary": "The barriers were compared with published measurements on 249 pairs, whatever face was measured and with a pair's two barriers related by its measured gap, and were 0.45 eV off for electrons and 0.53 for holes (root mean square), with the largest misses on wide gaps. Their differences between two substrates under one metal beat predicting none, though for electrons only narrowly without the gaps of over 5 eV, but those between two metals on one substrate didn't: they were 0.44 eV off against 0.38, though 70% of those measured at 0.2 eV or more had the right sign. The works were compared with those of 62 pairs, mostly from liquid drops on ceramics or glass and then raised by 28% (the median by which the solid metals' calculated surface energies exceed their liquids' measured surface tensions), and were 0.76 J/m² too high on average, most of all on nitrides, SiC and diamond, and their differences were worse than predicting none (1.04 against 0.54 J/m²). The dipole is unchecked. Where two metals' barriers were calculated to differ by 0.65 eV or more, the measured difference was typically a third of that, so a ranking of metals is the calculation's, and may not hold in real contacts. The 25 electron barriers that were calculated at 0.6 eV or less, with 1.5 eV or more for holes, were 0.5 eV too low on average. About a fifth of the library was added after this comparison: most of its magnets, ordered alloys and semimetals, every crystal of over 24 atoms, and those with Pr, Nd or a noble gas. Eleven electron barriers with those metals, seven of them Cr's, were then 0.77 eV off, or 0.43 without Cr on BN, which was 2.2 eV too low. Three more were stopped unfinished.", "properties": {"electron barrier": {"bar": "missed, with an error in a change of substrate of 0.63 eV, against a bar of 0.40 and 1.31 for predicting no change", "least_change_taken_as_resolved": "0.65 eV"}, "hole barrier": {"bar": "missed, with an error in a change of substrate of 0.80 eV, against a bar of 0.40 and 1.71 for predicting no change", "least_change_taken_as_resolved": "0.8 eV"}}, "failed": {"a barrier's change between two metals on one substrate": "an error of 0.44 eV, against a bar of 0.40 and 0.38 for predicting no change", "work of separation": "an error in a change of 1.04 J/m², against a bar of 0.45 and 0.54 for predicting no change"}}, "known_limit": "Against measurements of liquid metals on crystals with a gap, this method's works of separation did worse than predicting no change. They are those of ideal, clean faces, and can be many times the measured ones, above all on diamond, SiC and nitrides. Our DFT code often warns that a k-mesh, which is shifted off Γ, lacks the crystal's symmetry. For 107 bulk crystals with that warning, the HSE06 gaps were within 0.1 eV of VASP's. Its effect on the slabs is untested.", "warnings": ["This is the B form of Ta₂O₅, which is made under pressure, and not the form of usual films.", "Nothing tests how far the two crystals would react in time, or whether this interface could be grown. Other faces, endings or oxygen contents can give very different values."], "caution": "Some of these results are doubtful; see the notes after them.", "substrate": {"formula": "Ta2O5", "space_group": "C2/c", "lattice_lengths_A": [12.798, 4.838, 5.511], "face": "(100)", "cells_in_the_ending": 1, "outer_planes_before_relaxing": "O₂, Ta₂ at 0.8 Å, O₂ at 1.2 Å, O₂ at 2.5 Å", "on_the_relaxed_bare_face": "each element's outermost atom lies at a depth of 0.0 Å for O and 0.9 Å for Ta", "hse06_gap_eV": 4.69, "r2scan_rvv10_gap_without_spin_orbit_coupling_eV": 3.68, "spin_orbit_coupling_included": true, "bare_ionisation_energy_eV": 8.85, "bare_electron_affinity_eV": 4.17}, "film": {"formula": "Ag2F", "space_group": "P-3m1", "lattice_lengths_A": [2.97, 2.97, 5.714], "face": "(10-10)", "cells_in_the_ending": 1, "outer_planes_before_relaxing": "Ag, F at 0.9 Å, Ag at 1.7 Å, Ag at 2.6 Å", "on_the_relaxed_bare_face": "each element's outermost atom lies at a depth of 0.0 Å for F and 0.3 Å for Ag", "note": "The lattice lengths are the unstrained crystal's, and the bare levels the strained film's.", "bare_work_function_eV": 5.22}, "fit": "5 cells of Ag₂F(10-10) on 3 of Ta₂O₅(100), with [0001] along [001], in 80.0 Å² and 201 atoms; the film is strained by −2.3% and −3.5% in the plane and +4.7% along its normal", "values": {"electron_barrier_eV": 1.38, "hole_barrier_eV": 3.31, "work_of_separation_J_per_m2": 1.28, "shortest_distance_across_A": 2.02, "interface_dipole_eV": -0.33}, "standard_errors": {}, "definitions": {"electron_barrier_eV": "The substrate's conduction edge less the Fermi level.", "hole_barrier_eV": "The Fermi level less the substrate's valence edge.", "work_of_separation_J_per_m2": "The energy to part the interface into two relaxed slabs, with the film still strained.", "shortest_distance_across_A": "The shortest distance between an atom of the substrate and one of the film.", "interface_dipole_eV": "How far joining raises the film's levels against the substrate's, from where a common vacuum level puts them."}, "search": ["the learned potential PET-MAD, with D3's dispersion, relaxed 32 placings, and has a work of separation of 1.20 J/m² for this one", "Ta₂O₅ ends, before relaxing and in one cell of its face, in O₂, Ta₂ at 0.8 Å, O₂ at 1.2 Å, O₂ at 2.5 Å", "Ag₂F ends, before relaxing and in one cell of its face, in Ag, F at 0.9 Å, Ag at 1.7 Å, Ag at 2.6 Å"], "other_endings": [], "bonding": "shortest distance across 2.02 Å (F–Ta, the film's atom first); contacts within 1.17 times their covalent radii and 0.7 Å of both atoms' shortest: F–Ta 3.8 per nm² at 2.02–2.06 Å, Ag–O 6.3 per nm² at 2.24–2.43 Å, Ag–Ta 2.5 per nm² at 3.10–3.27 Å", "structure": {"cell_A": [[0.0, 5.511, 0.0], [-14.513, 0.0, 0.0], [0.0, 0.0, 44.8]], "symbols": "O O Ta Ta O O O O O O Ta Ta O O O O Ta Ta O O O O O O Ta Ta O O O O Ta Ta O O O O O O Ta Ta O O O O Ta Ta O O O O O O Ta Ta O O O O Ta Ta O O O O O O Ta Ta O O O O Ta Ta O O O O O O Ta Ta O O O O Ta Ta O O O O O O Ta Ta O O O O Ta Ta O O O O O O Ta Ta O O O O Ta Ta O O O O O O Ta Ta O O Ag F Ag Ag F Ag Ag F Ag Ag F Ag Ag F Ag Ag F Ag Ag F Ag Ag F Ag Ag F Ag Ag F Ag Ag F Ag Ag F Ag Ag F Ag Ag F Ag Ag F Ag Ag F Ag Ag F Ag Ag F Ag Ag F Ag Ag F Ag Ag F Ag Ag F Ag Ag F Ag Ag F Ag Ag F Ag", "substrate_atoms": 126, "positions_from_the_learned_potential_A": [[-9.54, 5.14, 6.6], [-4.99, 2.39, 6.6], [-8.6, 3.65, 7.41], [-5.92, 0.89, 7.4], [-7.41, 2.12, 7.41], [-7.12, 4.88, 7.41], [-5.33, 0.99, 9.2], [-9.18, 3.74, 9.2], [-6.98, 2.86, 10.54], [-7.54, 0.11, 10.54], [-6.03, 1.34, 10.93], [-8.48, 4.09, 10.93], [-5.19, 5.05, 11.75], [-9.33, 2.29, 11.75], [-6.91, 1.22, 12.85], [-7.6, 3.98, 12.85], [-6.07, 4.94, 13.67], [-8.44, 2.19, 13.67], [-5.11, 3.41, 14.05], [-9.4, 0.66, 14.05], [-7.72, 2.55, 15.4], [-6.8, 5.3, 15.4], [-9.4, 4.44, 16.74], [-5.11, 1.68, 16.74], [-8.44, 2.91, 17.13], [-6.07, 0.15, 17.13], [-7.6, 1.12, 17.95], [-6.91, 3.88, 17.95], [-9.32, 2.79, 19.06], [-5.17, 0.05, 19.06], [-8.49, 1.0, 19.91], [-6.05, 3.74, 19.8], [-7.52, 4.99, 20.27], [-6.97, 2.23, 20.27], [-5.29, 4.17, 21.52], [-9.11, 1.32, 21.7], [-7.14, 0.19, 23.54], [-7.43, 3.04, 23.19], [-5.9, 4.23, 23.27], [-8.55, 1.54, 23.51], [-5.03, 2.77, 24.15], [-9.65, 5.47, 24.23], [-4.7, 5.14, 6.6], [-0.15, 2.39, 6.6], [-3.76, 3.65, 7.41], [-1.08, 0.89, 7.4], [-2.57, 2.12, 7.41], [-2.28, 4.88, 7.41], [-0.5, 0.99, 9.2], [-4.35, 3.74, 9.2], [-2.14, 2.86, 10.54], [-2.7, 0.11, 10.54], [-1.19, 1.34, 10.93], [-3.64, 4.09, 10.93], [-0.35, 5.05, 11.75], [-4.49, 2.29, 11.75], [-2.07, 1.22, 12.85], [-2.77, 3.98, 12.85], [-1.23, 4.94, 13.67], [-3.61, 2.19, 13.67], [-0.27, 3.41, 14.05], [-4.56, 0.66, 14.05], [-2.88, 2.55, 15.4], [-1.96, 5.3, 15.4], [-4.56, 4.44, 16.74], [-0.27, 1.68, 16.74], [-3.61, 2.91, 17.13], [-1.23, 0.15, 17.13], [-2.77, 1.12, 17.95], [-2.07, 3.88, 17.95], [-4.48, 2.79, 19.06], [-0.34, 0.05, 19.06], [-3.64, 1.0, 19.91], [-1.2, 3.75, 19.81], [-2.68, 4.98, 20.28], [-2.12, 2.23, 20.26], [-0.39, 4.13, 21.53], [-4.27, 1.37, 21.67], [-2.14, 0.32, 23.24], [-2.6, 3.14, 23.17], [-1.05, 4.25, 23.26], [-3.64, 1.54, 23.48], [-0.24, 2.72, 24.19], [-4.62, 5.44, 24.11], [-14.38, 5.14, 6.6], [-9.82, 2.39, 6.6], [-13.44, 3.65, 7.41], [-10.76, 0.89, 7.4], [-12.24, 2.12, 7.41], [-11.96, 4.88, 7.41], [-10.17, 0.99, 9.2], [-14.02, 3.74, 9.2], [-11.81, 2.86, 10.54], [-12.37, 0.11, 10.54], [-10.87, 1.34, 10.93], [-13.32, 4.09, 10.93], [-10.02, 5.05, 11.75], [-14.17, 2.29, 11.75], [-11.75, 1.22, 12.85], [-12.44, 3.98, 12.85], [-10.91, 4.94, 13.67], [-13.28, 2.19, 13.67], [-9.95, 3.41, 14.05], [-14.24, 0.66, 14.05], [-12.55, 2.55, 15.4], [-11.63, 5.3, 15.4], [-14.24, 4.44, 16.74], [-9.95, 1.68, 16.74], [-13.28, 2.91, 17.13], [-10.91, 0.15, 17.13], [-12.44, 1.12, 17.95], [-11.75, 3.88, 17.95], [-14.15, 2.79, 19.06], [-10.01, 0.05, 19.06], [-13.33, 1.0, 19.92], [-10.89, 3.74, 19.8], [-12.36, 4.98, 20.27], [-11.81, 2.22, 20.27], [-10.06, 4.12, 21.51], [-14.01, 1.36, 21.66], [-11.96, 0.26, 23.08], [-12.32, 3.12, 23.15], [-10.79, 4.28, 23.2], [-13.36, 1.55, 23.48], [-9.95, 2.76, 24.17], [-14.31, 5.4, 24.29], [-7.13, 2.11, 37.91], [-8.58, 0.36, 38.2], [-7.13, 4.57, 36.88], [-5.68, 2.63, 35.53], [-7.13, 0.76, 35.04], [-8.58, 4.81, 33.87], [-7.13, 2.63, 32.98], [-8.58, 0.94, 32.09], [-7.14, 4.73, 31.13], [-5.69, 2.58, 30.23], [-7.17, 0.93, 29.39], [-8.65, 4.72, 28.52], [-7.16, 2.59, 27.5], [-5.68, 0.91, 26.89], [-7.51, 4.91, 26.02], [-10.03, 2.11, 37.91], [-11.48, 0.36, 38.2], [-10.04, 4.57, 36.88], [-8.58, 2.63, 35.53], [-10.03, 0.76, 35.04], [-11.49, 4.81, 33.87], [-10.03, 2.63, 32.98], [-11.48, 0.94, 32.09], [-10.04, 4.78, 31.12], [-8.62, 2.57, 30.23], [-10.05, 1.06, 29.12], [-11.48, 4.71, 28.49], [-9.98, 3.33, 26.5], [-8.12, 1.65, 25.57], [-10.49, 0.52, 26.3], [-12.93, 2.11, 37.91], [-14.38, 0.36, 38.2], [-12.94, 4.57, 36.88], [-11.48, 2.63, 35.53], [-12.93, 0.76, 35.04], [-14.39, 4.81, 33.87], [-12.93, 2.63, 32.98], [-14.38, 0.94, 32.09], [-12.97, 4.71, 31.15], [-11.45, 2.59, 30.3], [-12.87, 0.9, 29.48], [-14.36, 4.69, 28.47], [-12.5, 2.42, 27.59], [-12.46, 1.57, 25.31], [-12.99, 4.55, 25.98], [-1.32, 2.11, 37.91], [-2.77, 0.36, 38.2], [-1.33, 4.57, 36.88], [-14.39, 2.63, 35.53], [-1.32, 0.76, 35.04], [-2.78, 4.81, 33.87], [-1.32, 2.63, 32.98], [-2.77, 0.94, 32.09], [-1.31, 4.73, 31.14], [-14.42, 2.54, 30.16], [-1.42, 0.9, 29.47], [-2.73, 4.68, 28.49], [-1.35, 2.91, 26.9], [-14.38, 1.25, 27.19], [-1.42, 5.47, 26.1], [-4.23, 2.11, 37.91], [-5.68, 0.36, 38.2], [-4.23, 4.57, 36.88], [-2.78, 2.63, 35.53], [-4.22, 0.76, 35.04], [-5.68, 4.81, 33.87], [-4.23, 2.63, 32.98], [-5.68, 0.94, 32.09], [-4.23, 4.73, 31.17], [-2.79, 2.57, 30.29], [-4.24, 0.82, 29.42], [-5.7, 4.69, 28.43], [-4.14, 2.41, 27.66], [-2.97, 1.64, 25.45], [-4.0, 4.51, 26.03]], "relaxed_positions_A": [[-9.54, 5.14, 6.6], [-4.99, 2.39, 6.6], [-8.6, 3.65, 7.41], [-5.92, 0.89, 7.4], [-7.41, 2.12, 7.41], [-7.12, 4.88, 7.41], [-5.33, 0.99, 9.2], [-9.18, 3.74, 9.2], [-6.98, 2.86, 10.54], [-7.54, 0.11, 10.54], [-6.03, 1.34, 10.93], [-8.48, 4.09, 10.93], [-5.19, 5.05, 11.75], [-9.33, 2.29, 11.75], [-6.91, 1.22, 12.85], [-7.6, 3.98, 12.85], [-6.07, 4.94, 13.67], [-8.44, 2.19, 13.67], [-5.11, 3.41, 14.05], [-9.4, 0.66, 14.05], [-7.72, 2.55, 15.4], [-6.8, 5.3, 15.4], [-9.4, 4.44, 16.74], [-5.11, 1.68, 16.74], [-8.44, 2.91, 17.13], [-6.07, 0.15, 17.13], [-7.6, 1.12, 17.95], [-6.91, 3.88, 17.95], [-9.32, 2.79, 19.05], [-5.18, 0.06, 19.05], [-8.5, 1.02, 19.92], [-6.04, 3.76, 19.82], [-7.52, 5.0, 20.26], [-6.98, 2.24, 20.26], [-5.27, 4.16, 21.52], [-9.12, 1.32, 21.68], [-7.14, 0.19, 23.47], [-7.44, 3.03, 23.18], [-5.91, 4.23, 23.27], [-8.55, 1.54, 23.52], [-5.04, 2.76, 24.16], [-9.64, 5.46, 24.2], [-4.7, 5.14, 6.6], [-0.15, 2.39, 6.6], [-3.76, 3.65, 7.41], [-1.08, 0.89, 7.4], [-2.57, 2.12, 7.41], [-2.28, 4.88, 7.41], [-0.5, 0.99, 9.2], [-4.35, 3.74, 9.2], [-2.14, 2.86, 10.54], [-2.7, 0.11, 10.54], [-1.19, 1.34, 10.93], [-3.64, 4.09, 10.93], [-0.35, 5.05, 11.75], [-4.49, 2.29, 11.75], [-2.07, 1.22, 12.85], [-2.77, 3.98, 12.85], [-1.23, 4.94, 13.67], [-3.61, 2.19, 13.67], [-0.27, 3.41, 14.05], [-4.56, 0.66, 14.05], [-2.88, 2.55, 15.4], [-1.96, 5.3, 15.4], [-4.56, 4.44, 16.74], [-0.27, 1.68, 16.74], [-3.61, 2.91, 17.13], [-1.23, 0.15, 17.13], [-2.77, 1.12, 17.95], [-2.07, 3.88, 17.95], [-4.49, 2.8, 19.06], [-0.34, 0.06, 19.05], [-3.66, 1.02, 19.92], [-1.2, 3.77, 19.83], [-2.68, 5.0, 20.27], [-2.13, 2.24, 20.25], [-0.39, 4.13, 21.54], [-4.28, 1.37, 21.67], [-2.16, 0.31, 23.23], [-2.6, 3.13, 23.17], [-1.06, 4.25, 23.27], [-3.65, 1.54, 23.51], [-0.24, 2.72, 24.19], [-4.63, 5.43, 24.11], [-14.38, 5.14, 6.6], [-9.82, 2.39, 6.6], [-13.44, 3.65, 7.41], [-10.76, 0.89, 7.4], [-12.24, 2.12, 7.41], [-11.96, 4.88, 7.41], [-10.17, 0.99, 9.2], [-14.02, 3.74, 9.2], [-11.81, 2.86, 10.54], [-12.37, 0.11, 10.54], [-10.87, 1.34, 10.93], [-13.32, 4.09, 10.93], [-10.02, 5.05, 11.75], [-14.17, 2.29, 11.75], [-11.75, 1.22, 12.85], [-12.44, 3.98, 12.85], [-10.91, 4.94, 13.67], [-13.28, 2.19, 13.67], [-9.95, 3.41, 14.05], [-14.24, 0.66, 14.05], [-12.55, 2.55, 15.4], [-11.63, 5.3, 15.4], [-14.24, 4.44, 16.74], [-9.95, 1.68, 16.74], [-13.28, 2.91, 17.13], [-10.91, 0.15, 17.13], [-12.44, 1.12, 17.95], [-11.75, 3.88, 17.95], [-14.16, 2.8, 19.05], [-10.02, 0.06, 19.05], [-13.34, 1.02, 19.93], [-10.89, 3.76, 19.81], [-12.36, 5.0, 20.26], [-11.81, 2.24, 20.26], [-10.05, 4.11, 21.51], [-14.01, 1.35, 21.66], [-11.97, 0.24, 23.07], [-12.31, 3.09, 23.15], [-10.79, 4.28, 23.21], [-13.36, 1.54, 23.51], [-9.95, 2.75, 24.18], [-14.32, 5.4, 24.29], [-7.13, 2.1, 37.92], [-8.58, 0.35, 38.21], [-7.13, 4.57, 36.89], [-5.68, 2.62, 35.54], [-7.13, 0.75, 35.05], [-8.58, 4.8, 33.88], [-7.13, 2.62, 32.99], [-8.58, 0.93, 32.1], [-7.13, 4.73, 31.17], [-5.67, 2.58, 30.26], [-7.16, 0.94, 29.39], [-8.65, 4.72, 28.54], [-7.18, 2.58, 27.52], [-5.65, 0.91, 26.86], [-7.46, 4.89, 26.07], [-10.03, 2.1, 37.92], [-11.48, 0.35, 38.21], [-10.03, 4.57, 36.89], [-8.58, 2.62, 35.54], [-10.03, 0.75, 35.05], [-11.48, 4.8, 33.88], [-10.03, 2.62, 32.99], [-11.48, 0.93, 32.1], [-10.03, 4.78, 31.15], [-8.6, 2.59, 30.26], [-10.03, 1.11, 29.07], [-11.45, 4.73, 28.51], [-9.97, 3.35, 26.5], [-8.08, 1.61, 25.53], [-10.46, 0.53, 26.31], [-12.93, 2.1, 37.92], [-14.38, 0.35, 38.21], [-12.94, 4.57, 36.89], [-11.48, 2.62, 35.54], [-12.93, 0.75, 35.05], [-14.39, 4.8, 33.88], [-12.93, 2.62, 32.99], [-14.38, 0.93, 32.1], [-12.96, 4.69, 31.18], [-11.44, 2.6, 30.31], [-12.86, 0.91, 29.49], [-14.34, 4.67, 28.5], [-12.51, 2.44, 27.62], [-12.45, 1.56, 25.3], [-12.94, 4.57, 26.01], [-1.32, 2.1, 37.92], [-2.77, 0.35, 38.21], [-1.33, 4.57, 36.89], [-14.39, 2.62, 35.54], [-1.32, 0.75, 35.05], [-2.78, 4.8, 33.88], [-1.32, 2.62, 32.99], [-2.77, 0.93, 32.1], [-1.31, 4.72, 31.16], [-14.41, 2.55, 30.2], [-1.4, 0.92, 29.41], [-2.73, 4.68, 28.51], [-1.35, 2.89, 26.95], [-14.37, 1.23, 27.14], [-1.41, 5.43, 26.11], [-4.22, 2.1, 37.92], [-5.67, 0.35, 38.21], [-4.23, 4.57, 36.89], [-2.77, 2.62, 35.54], [-4.22, 0.75, 35.05], [-5.68, 4.8, 33.88], [-4.22, 2.62, 32.99], [-5.67, 0.93, 32.1], [-4.22, 4.71, 31.19], [-2.78, 2.57, 30.3], [-4.23, 0.83, 29.43], [-5.7, 4.67, 28.46], [-4.14, 2.42, 27.68], [-2.97, 1.61, 25.43], [-4.0, 4.52, 26.06]], "largest_force_eV_per_A": 0.05}, "notes_on_the_results": {"warnings": ["The joined cell has rearranged, moving an atom of F in Ag₂F by 1.8 Å, and another search could end elsewhere."]}, "run_times": ["structure search with the learned potential PET-MAD and D3 (201 atoms): 428 s on 16 vCPUs (AMD EPYC).", "r²SCAN+rVV10 potentials and edges of a bulk crystal in our DFT code (14 atoms): 9 s on 16 vCPUs (Intel Xeon).", "HSE06 band edges of a bulk crystal in our DFT code (14 atoms): 10 s on 16 vCPUs (AMD EPYC).", "r²SCAN+rVV10 relaxation of a slab in our DFT code, 3 runs (75 to 201 atoms): 152 to 1,132 s each on 16 vCPUs (Intel Xeon).", "r²SCAN+rVV10 single point of a slab in our DFT code, 3 runs (75 to 201 atoms): 87 to 724 s each on 16 vCPUs (AMD EPYC, Intel Xeon)."]}